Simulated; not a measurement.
{"formula": "LiAuI6", "space_group": "P-1", "property": "Bader charges", "method": {"name": "r²SCAN+rVV10, with Bader's analysis of the density", "program": "our DFT code", "known_error": "In our tests on over 100 crystals, our DFT code's and VASP's mean charges of an element differed by 0.01 e in the median, and by about 0.3 e at most, in perchlorates, where our DFT code's match a calculation with all the electrons."}, "notes": ["Sites are numbered by element in the order of the structure's list, and are given only where an element's atoms differ by 0.05 e or more.", "A Bader charge is not an oxidation state: in a salt it's usually smaller, and in an alloy it also counts how the atoms share the space.", "Our own script averages the atoms' charges, and gives any maximum of the density on a bond between two like atoms of a non-metal or metalloid to those atoms.", "The values leave out spin–orbit coupling.", "The remaining notes are on the crystal's structure and ground state.", "With spin–orbit coupling a gap in r²SCAN+rVV10 is usually too narrow, so it needn't be nearer the real one than the gap without."], "caution": "The crystal's structure or ground state is in some doubt; see the notes after the results.", "structure": {"cell": {"a": 4.409, "b": 7.23, "c": 10.465, "alpha": 92.8, "beta": 96.11, "gamma": 95.4}, "sites": [["Li", "1a", 0, 0, 0], ["Au", "1e", 0.5, 0.5, 0], ["I", "2i", 0.0679, 0.31, 0.8332], ["I", "2i", 0.3986, 0.1123, 0.5935], ["I", "2i", 0.4875, 0.7869, 0.8486]], "relaxed_in": "r²SCAN+rVV10", "starting_structure": "a guess, made by putting other elements into another crystal's structure, and relaxing or resizing it with learned potentials"}, "values": {"mean_charges_e": {"Li": 0.91, "Au": 0.13, "I": -0.17}, "charges_of_unlike_sites_e": {"I1": -0.2, "I2": -0.01, "I3": -0.3}, "mean_basin_volumes_Å3": {"Li": 4.2, "Au": 22.8, "I": 44.5}}, "ground_state": {"method": "r²SCAN+rVV10", "program": "our DFT code", "energy_above_hull_meV_per_atom": 30, "magnetic_order": "none"}, "notes_on_the_results": {"notes": ["The basins leave out 11% of the cell, where the density is under 0.001 electrons per bohr³.", "The remaining notes are on the crystal's structure and ground state.", "In our tests on compounds of Rh, Ir, Pd, Pt or Au with oxygen or a halogen, so narrow a gap in r²SCAN+rVV10 was typically 45 to 65% narrower than HSE06's, which may itself be too wide."]}, "run_times": {"this_property": ["Our DFT code, r²SCAN+rVV10 single point with Bader charges (8 atoms, 126 k-points): 8 s on 16 vCPUs (AMD EPYC)."]}}